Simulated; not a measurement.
{"property": "wetting of a surface by a metal: the energies of its first pseudomorphic layers", "metal": "Re", "substrate": "Ir(111)", "series": ["Whole layers on Ir(111), by the metal", "Whole layers of Re, by the substrate"], "slab": "The slab was cut from the bulk crystal, and its lowest 2 atoms are held. Its cell has 8 atoms.", "method": "Plane-wave PAW DFT, with a dipole correction, a 18×18 k-mesh and 0.15 eV of Gaussian smearing, from which the energies are extrapolated to none. r²SCAN+rVV10 (cutoff 570 eV) chose the structures. PBEsol (420 eV), rev-vdW-DF2 (420 eV) and RPBE (420 eV) relaxed those again wherever they give a value, with no wider search. Each of these has its own lattice constant. In the DFT code each final energy had a search for lower electronic states with collinear spins, which doesn't try every magnetic order. There is no spin–orbit, zero-point or thermal term, and no vibrations were calculated. The free atom is in each method's lowest state, which needn't be the real atom's.", "search": "Each layer has one atom in the face's smallest cell. It was relaxed from each deep hollow of the best stack so far. Each method then relaxed the best again from a shifted start with no symmetry, while the other places may be saddles. The buried layer began as the first, with its atom and the substrate's top one swapped. The face's smallest cell allows nothing with a longer period, such as a slightly denser or looser layer, a dislocation, a ripple, or an alloy or antiferromagnetic order within a layer, any of which could lie lower. The clean face is unreconstructed too, which favours wetting where the real one reconstructs.", "definitions": "A layer's energy is the best stack's with it less the best without it, for each atom, over the unstrained bulk metal. If the first is negative, a whole layer is lower than large islands on this bare surface, so the metal wets it in equilibrium. If it's positive, this pseudomorphic layer alone doesn't wet.", "known_errors": "This method missed our own mark against measurements. In r²SCAN+rVV10 the first layer's sign gave the observed growth in 29 of 35 pairs, and wrongly said 'wets' in 1 and 'does not wet' in 5, while guessing that metals alone are wetted gets 29. Most of the latter misses are cobalt's. Real growth needn't be in equilibrium, and no nitride or carbide was among those pairs. On twelve of their own faces, metals' layers, which should be zero, were within 0.04 eV of it (about 1% of their cohesive energies). The smallest cell can hold a layer that isn't stable. Growing a stack layer by layer can miss a lower one. ", "layers'_energies_over_the_bulk_metal_eV": {"layer 1": {"r²SCAN+rVV10": 0.09, "PBEsol": 0.11, "rev-vdW-DF2": 0.11, "RPBE": 0.14}, "layer 2": {"r²SCAN+rVV10": -0.19, "PBEsol": -0.18, "rev-vdW-DF2": -0.19, "RPBE": -0.19}, "layer 3": {"r²SCAN+rVV10": -0.04, "PBEsol": -0.04, "rev-vdW-DF2": -0.03, "RPBE": -0.04}}, "agreement_on_the_sign": {"layer 1": "all 4 methods agree", "layer 2": "all 4 methods agree", "layer 3": "too close to tell, as a value is within 0.04 eV of zero"}, "first_layer's_change_of_the_surface_energy_J_per_m2": {"r²SCAN+rVV10": 0.21, "PBEsol": 0.27, "rev-vdW-DF2": 0.28, "RPBE": 0.34}, "first_layer's_binding_against_free_atoms_eV": {"r²SCAN+rVV10": 7.87, "PBEsol": 8.68, "rev-vdW-DF2": 7.97, "RPBE": 6.9}, "first_layer_buried_under_the_substrate's_top_layer_over_lying_on_it_eV": {"r²SCAN+rVV10": -0.77, "PBEsol": -0.75, "rev-vdW-DF2": -0.75, "RPBE": -0.77}, "free_atom's_unpaired_electrons": {"r²SCAN+rVV10": 5.0, "PBEsol": 5.0, "rev-vdW-DF2": 5.0, "RPBE": 5.0}, "bulk_metal_cohesive_energy_eV": {"r²SCAN+rVV10": 7.96, "PBEsol": 8.79, "rev-vdW-DF2": 8.08, "RPBE": 7.04}, "in_r²SCAN+rVV10": {"surface_cell_ang": [[2.711, 0.0], [1.356, 2.348]], "bulk_metal": "hcp, with a = 2.752 Å and c = 4.453 Å", "principal_strains_of_the_layers_percent": {"against its own hcp (0001)": [-1.5, -1.5]}, "clean_slab": {"work_function_eV": 5.63}, "with 1 layer": {"neighbours_beneath_from_the_first_layer_up": ["3 Ir at 2.62 Å, and straight above Ir at a depth of 4.37 Å"], "top_layer's_other_places_over_this_one_eV": {"3 Ir at 2.63 Å, and straight above Ir at a depth of 6.62 Å": 0.03}, "bader_charges_from_the_first_layer_up_e": [0.21], "Hirshfeld_moments_from_the_first_layer_up_muB": [0.0], "top_layer's_d_band_centre_within_-10_to_8_eV_of_the_Fermi_level_eV": -1.09, "work_function_eV": 5.62, "atoms_ang": ["Ir 1.356 0.783 2.000", "Ir 2.711 1.565 4.214", "Ir 0.000 0.000 6.407", "Ir 1.355 0.782 8.628", "Ir 2.710 1.565 10.840", "Ir -0.001 -0.001 13.051", "Ir 1.354 0.782 15.264", "Ir 2.710 1.565 17.529", "Re 5.422 3.130 19.635"]}, "with 2 layers": {"neighbours_beneath_from_the_first_layer_up": ["3 Ir at 2.71 Å, and straight above Ir at a depth of 4.47 Å", "3 Re at 2.62 Å, and straight above Ir at a depth of 4.32 Å"], "top_layer's_other_places_over_this_one_eV": {"3 Re at 2.66 Å, and straight above Ir at a depth of 8.84 Å": 0.17}, "bader_charges_from_the_first_layer_up_e": [0.31, -0.07], "Hirshfeld_moments_from_the_first_layer_up_muB": [0.0, 0.0], "top_layer's_d_band_centre_within_-10_to_8_eV_of_the_Fermi_level_eV": -0.51, "work_function_eV": 5.2, "atoms_ang": ["Ir 1.356 0.783 2.000", "Ir 2.711 1.565 4.214", "Ir -0.001 -0.001 6.408", "Ir 1.354 0.780 8.630", "Ir 2.708 1.562 10.846", "Ir -0.004 -0.004 13.062", "Ir 1.352 0.778 15.262", "Ir 2.706 1.560 17.517", "Re 5.417 3.125 19.735", "Re 6.772 3.908 21.835"]}, "with 3 layers": {"neighbours_beneath_from_the_first_layer_up": ["3 Ir at 2.66 Å, and straight above Ir at a depth of 4.41 Å", "3 Re at 2.77 Å, and straight above Ir at a depth of 4.43 Å", "3 Re at 2.65 Å, and straight above Ir at a depth of 11.04 Å"], "top_layer's_other_places_over_this_one_eV": {"3 Re at 2.64 Å, and straight above Re at a depth of 4.42 Å": 0.01}, "bader_charges_from_the_first_layer_up_e": [0.27, 0.04, -0.06], "Hirshfeld_moments_from_the_first_layer_up_muB": [0.0, 0.0, 0.0], "top_layer's_d_band_centre_within_-10_to_8_eV_of_the_Fermi_level_eV": -0.68, "work_function_eV": 5.37, "atoms_ang": ["Ir 1.356 0.783 2.000", "Ir 2.711 1.565 4.214", "Ir -0.001 0.000 6.408", "Ir 1.354 0.782 8.630", "Ir 2.709 1.565 10.844", "Ir -0.002 0.000 13.059", "Ir 1.353 0.783 15.266", "Ir 2.709 1.566 17.533", "Re 5.421 3.132 19.678", "Re 6.777 3.915 21.959", "Re 8.132 4.698 24.102"]}, "with the buried layer": {"top_atoms_ang": ["Ir 0.001 0.000 13.045", "Ir 1.356 0.783 15.343", "Re 2.711 1.565 17.497", "Ir 5.422 3.131 19.605"]}}, "run_times": ["r²SCAN+rVV10 relaxation of a bulk metal in the DFT code, 2 runs (1 to 2 atoms): 12 to 18 s each on 8 vCPUs (AMD EPYC).", "r²SCAN+rVV10 relaxation of a clean slab (8 atoms): 131 s on 16 vCPUs (AMD EPYC).", "r²SCAN+rVV10 relaxation of whole layers, with the search for lower states, in the DFT code, 8 runs (9 to 11 atoms): 286 to 627 s each on 8 vCPUs (AMD EPYC).", "r²SCAN+rVV10 relaxation of whole layers from a shifted start, with no symmetry, in the DFT code, 4 runs (9 to 11 atoms): 92 to 149 s each on 8 vCPUs (AMD EPYC).", "PBEsol relaxation of a bulk metal in the DFT code, 2 runs (1 to 2 atoms): 8 to 9 s each on 8 vCPUs (AMD EPYC).", "PBEsol relaxation of a clean slab (8 atoms): 6 s on 16 vCPUs (AMD EPYC).", "PBEsol relaxation of whole layers, with the search for lower states, in the DFT code, 4 runs (9 to 11 atoms): 108 to 209 s each on 8 vCPUs (AMD EPYC).", "PBEsol relaxation of whole layers from a shifted start, with no symmetry, in the DFT code, 4 runs (9 to 11 atoms): 56 to 142 s each on 8 vCPUs (AMD EPYC).", "rev-vdW-DF2 relaxation of a bulk metal in the DFT code, 2 runs (1 to 2 atoms): 7 to 11 s each on 8 vCPUs (AMD EPYC).", "rev-vdW-DF2 relaxation of a clean slab (8 atoms): 7 s on 16 vCPUs (AMD EPYC).", "rev-vdW-DF2 relaxation of whole layers, with the search for lower states, in the DFT code, 4 runs (9 to 11 atoms): 133 to 197 s each on 8 vCPUs (AMD EPYC).", "rev-vdW-DF2 relaxation of whole layers from a shifted start, with no symmetry, in the DFT code, 4 runs (9 to 11 atoms): 73 to 101 s each on 8 vCPUs (AMD EPYC).", "RPBE relaxation of a bulk metal in the DFT code, 2 runs (1 to 2 atoms): 8 to 9 s each on 8 vCPUs (AMD EPYC).", "RPBE relaxation of a clean slab (8 atoms): 6 s on 16 vCPUs (AMD EPYC).", "RPBE relaxation of whole layers, with the search for lower states, in the DFT code, 4 runs (9 to 11 atoms): 131 to 209 s each on 8 vCPUs (AMD EPYC).", "RPBE relaxation of whole layers from a shifted start, with no symmetry, in the DFT code, 4 runs (9 to 11 atoms): 48 to 96 s each on 8 vCPUs (AMD EPYC).", "r²SCAN+rVV10 single point of a clean slab, with the search for lower states, in the DFT code (8 atoms): 125 s on 16 vCPUs (AMD EPYC).", "r²SCAN+rVV10 states of a free atom in the DFT code (1 atoms): 43 s on 8 vCPUs (AMD EPYC).", "PBEsol single point of a clean slab, with the search for lower states, in the DFT code (8 atoms): 41 s on 16 vCPUs (AMD EPYC).", "PBEsol states of a free atom in the DFT code (1 atoms): 11 s on 8 vCPUs (AMD EPYC).", "rev-vdW-DF2 single point of a clean slab, with the search for lower states, in the DFT code (8 atoms): 41 s on 16 vCPUs (AMD EPYC).", "rev-vdW-DF2 states of a free atom in the DFT code (1 atoms): 17 s on 8 vCPUs (AMD EPYC).", "RPBE single point of a clean slab, with the search for lower states, in the DFT code (8 atoms): 38 s on 16 vCPUs (AMD EPYC).", "RPBE states of a free atom in the DFT code (1 atoms): 10 s on 8 vCPUs (AMD EPYC)."]}